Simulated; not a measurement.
{"formula": "Fr2Al2Sb3", "space_group": "C2/m", "property": "orbital make-up of the electronic states", "method": {"name": "r²SCAN+rVV10, with Löwdin's projections of the states", "program": "our DFT code", "known_error": "In our tests on 61 crystals, our DFT code and VASP agreed within 0.05 eV on a centre and 1 point on a share nine times in ten, but another choice of orbitals often changes a share by 10 to 60% of itself, and typically moves a centre by 0.1 eV, or by 0.3 for an early metal's d and 0.7 for a metal's p."}, "notes": ["Our DFT code projects the states on free atoms' orbitals, made orthogonal by Löwdin's method, and our own script averages over energy, so counts and shares are approximate.", "A shell's centre is the mean energy of the middle 80% of its filled states, over all its element's atoms, and its marks are the means around their 10% and 90% points. Its count includes its share of the bonds, so a formally empty shell has one too.", "Energies are from the Fermi level, and states are counted down to −17 eV. A shell may have gaps between its marks, so its centre is a mean and needn't be a level. Weight in a distant band can pull a mark far out, and the centre too.", "Densities of states are of both spins, and are converged to about 5%, except beside narrow peaks and in dips. Those at the Fermi level are averaged over about 0.1 eV, so beside a steep edge they take in its tail.", "The empty d shell of Fr isn't projected on, though those of Ca, Sr and Ba are. So the other atoms' figures take in part of that weight, and can read up to about a fifth higher than they would beside one of those three.", "The rest of the states lies in shells that aren't named, such as most elements' outer s, or in no orbital, as between the atoms. Most metals' empty p shells aren't projected on, so their neighbours' counts and shares take in part of that weight.", "These states are calculated without spin–orbit coupling, which would split Sb 5p.", "The remaining notes are on the crystal's structure and ground state.", "Nearly all the compounds of Fr from which the hull is built are copies of like elements' compounds, so a missing competing phase is likelier than usual."], "values": {"filled_shells": {"Al 3p": {"electrons_per_atom": 1.9, "centre_eV": null, "lower_mark_eV": null, "upper_mark_eV": -1.9}, "Sb 5s": {"electrons_per_atom": 1.6, "centre_eV": -9.56, "lower_mark_eV": -11.1, "upper_mark_eV": -5.3}, "Sb 5p": {"electrons_per_atom": 3.8, "centre_eV": -2.81, "lower_mark_eV": -6.1, "upper_mark_eV": -1.2}}, "states_at_the_fermi_level_per_eV_per_atom": 0.22, "mean_states_per_eV_per_atom_in_ranges_from_the_fermi_level": {"−1.5 to 0 eV": 0.22, "−0.3 to 0 eV": 0.2, "0 to 0.3 eV": 0.19, "0 to 1.5 eV": 0.41}, "shares_at_the_fermi_level_percent": {"Sb 5p": 46, "Al 3p": 19, "Sb 5s": 6, "the rest": 28}, "states_at_the_fermi_level_per_eV_per_atom_of_its_element": {"Al 3p": 0.15, "Sb 5s": 0.034, "Sb 5p": 0.24}}, "structure": {"cell": {"a": 20.466, "b": 4.585, "c": 13.401, "beta": 123.76}, "sites": [["Fr", "4i", 0.1343, 0, 0.4867], ["Fr", "4i", 0.2347, 0, 0.8502], ["Al", "4i", 0.0718, 0, 0.1253], ["Al", "4i", 0.4834, 0, 0.2116], ["Sb", "4i", 0.0808, 0, 0.9287], ["Sb", "4i", 0.3698, 0, 0.7448], ["Sb", "4i", 0.4432, 0, 0.3729]], "relaxed_in": "r²SCAN+rVV10", "starting_structure": "a guess, made by putting other elements into another crystal's structure, with its cell estimated from like compounds, by learned potentials and a fit to DFT's volumes"}, "ground_state": {"method": "r²SCAN+rVV10", "program": "our DFT code", "energy_above_hull_meV_per_atom": 31, "magnetic_order": "none"}, "notes_on_the_results": {"notes": ["Part of Al 3p lies far down, among the s bands, which pull its lower mark down to −10.5 eV, and can pull its centre too, which comes out at −4.86 eV, so neither is given as a value.", "Within 1.5 eV of the Fermi level the density of states, per eV and atom and averaged over about 0.1 eV, is highest (0.66) at the lower end of that range. Within 1.5 eV of the Fermi level it is lowest (0.071) at −0.45 eV."]}, "run_times": {"this_property": ["Our DFT code, r²SCAN+rVV10 single point with density of states (14 atoms, 8×8×8 k-mesh, 15×15×15 k-mesh for the density of states): 12 min on 16 vCPUs (Intel Xeon)."]}}